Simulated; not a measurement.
{"formula": "YPSe4", "space_group": "P2_1/c", "property": "band gap", "method": {"name": "HSE06, without phonons or spin–orbit coupling, but for the values that name the coupling", "program": "dft", "known_error": "In our tests on 150 semiconductors to which it gave 1 to 4 eV, HSE06 missed the measured gap by 0.3 eV on average, and was up to about 1 eV too narrow in ionic ones."}, "values": {"band_gap_eV": 2.08, "gap_type": "direct", "valence_top_at": "Γ", "conduction_bottom_at": "Γ", "least_direct_gap_eV": 2.08, "band_gap_with_spin_orbit_eV": 2.07}, "structure": {"cell": {"a": 8.605, "b": 6.787, "c": 13.19, "beta": 122.5}, "sites": [["Y", "4e", 0.0602, 0.1738, 0.1663], ["P", "4e", 0.2044, 0.227, 0.4665], ["Se", "4e", 0.0903, 0.7383, 0.5917], ["Se", "4e", 0.2442, 0.5515, 0.8943], ["Se", "4e", 0.2607, 0.0494, 0.8676], ["Se", "4e", 0.3817, 0.2513, 0.66]], "relaxed_in": "r²SCAN+rVV10", "starting_structure": "a guess, made by putting other elements into another crystal's structure, and relaxing or resizing it with learned potentials"}, "ground_state": {"method": "r²SCAN+rVV10", "program": "dft", "energy_above_hull_meV_per_atom": 0, "band_gap_eV": 1.5, "magnetic_order": "none"}, "notes_on_the_results": {"notes": ["The gap with spin–orbit coupling is HSE06's, less the 0.01 eV that the coupling takes from the gap in r²SCAN on this structure."]}, "run_times": {"this_property": ["HSE06 single point with band energies (24 atoms, 18 k-points, bands at 5 k-points): 37 s on 32 vCPUs (AMD EPYC).", "r²SCAN single point (24 atoms, 18 k-points): 21 s on 4 vCPUs (AMD EPYC).", "r²SCAN single point (24 atoms, 60 k-points): 14 s on 16 vCPUs (AMD EPYC).", "r²SCAN single point with band energies (24 atoms, 18 k-points, bands at 44 k-points): 21 s on 16 vCPUs (AMD EPYC).", "r²SCAN single point with band energies (24 atoms, 18 k-points, bands at 5 k-points): 24 s on 4 vCPUs (AMD EPYC).", "r²SCAN+SOC single point with band energies (24 atoms, 18 k-points, with a search for the band edges over many further k-points): 35 s on 16 vCPUs (AMD EPYC).", "Together these used 41 vCPU-minutes.", "Of these, the runs added for a study of the band edges with spin–orbit coupling (methods run: r²SCAN, r²SCAN+SOC) used 22 vCPU-minutes.", "A calculation may also rest on runs that weren't added for it."]}}